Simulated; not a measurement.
{"material": "P6₃/mmc MoS₂(0001) on Pa-3 SrN₂O₆(111)", "family": "junctions of semiconductors and insulators", "design": {"substrate": "SrN2O6", "film": "MoS2", "fit": 1}, "method": "One abrupt interface between two stoichiometric slabs in vacuum, at 0 K, with the film strained to the substrate. Indices are on the axes of each space group's standard setting. Each crystal was relaxed beforehand in r²SCAN+rVV10 in VASP. The learned potential PET-MAD ranked its faces and endings, and with D3 chose the arrangement, and but for magnetic metals and some other magnets set the film's thinning and inner displacements and each slab's far face, which DFT holds as they are. r²SCAN+rVV10 in our DFT code (PAW, 480 eV, dipole correction) relaxed up to 6 Å on each side of the interface, and the same atoms of each slab alone, for up to three pairs of endings. The values are those of the pair with the highest work of separation less the cost of its two cuts, which is the potential's less what the bare slabs gain in DFT. Band edges are those of the unstrained bulk crystals in HSE06, plus any spin–orbit shift from r²SCAN in VASP, lined up by the atoms' potentials in each slab's middle, and followed to the interface along any field there.", "check_against_measurements": {"summary": "The valence offsets were compared with published measurements on 103 pairs, whatever face was measured, and the conduction offsets on 40, many of them derived from measured gaps. They were 0.91 and 0.93 eV off (root mean square). Half of the valence offsets were within 0.38 eV, but 19 missed by over 1 eV, and the worst by 3.9 eV. Sorted afterwards, those with a face that is said to be made neutral by a partly filled plane, or with a warning of a field, did no better than predicting no change, and those with a gap of over 6 eV were about 1.2 eV off. The work and the dipole are unchecked. About a fifth of the library was added after this comparison: most of its magnets, ordered alloys and semimetals, every crystal of over 24 atoms, and those with Pr, Nd or a noble gas.", "properties": {"valence offset": {"bar": "missed, with a mean error in a change of 0.92 eV, against a bar of 0.35 and 1.76 for predicting no change", "least_change_taken_as_resolved": "0.95 eV"}, "conduction offset": {"bar": "missed, with a mean error in a change of 0.70 eV, against a bar of 0.35 and 1.42 for predicting no change", "least_change_taken_as_resolved": "0.95 eV"}}}, "warnings": ["Only those faces of SrN₂O₆ that have small cells were tried, so it may have one of lower energy.", "Nothing tests how far the two crystals would react in time, or whether this interface could be grown. Other faces, endings or oxygen contents can give very different values."], "substrate": {"formula": "SrN2O6", "space_group": "Pa-3", "lattice_lengths_A": [7.684, 7.684, 7.684], "face": "(111)", "cells_in_the_ending": 1, "outer_planes_before_relaxing": "O₆, N₃ at 0.6 Å, NO₆ at 1.9 Å, Sr₄NO₃ at 2.2 Å", "on_the_relaxed_bare_face": "each element's outermost atom lies at a depth of 0.0 Å for O, 0.6 Å for N and 2.0 Å for Sr", "hse06_gap_eV": 5.78, "r2scan_rvv10_gap_without_spin_orbit_coupling_eV": 4.31, "spin_orbit_coupling_included": true, "bare_ionisation_energy_eV": 9.87, "bare_electron_affinity_eV": 4.09}, "film": {"formula": "MoS2", "space_group": "P6_3/mmc", "lattice_lengths_A": [3.175, 3.175, 12.402], "face": "(0001)", "cells_in_the_ending": 1, "outer_planes_before_relaxing": "S, Mo at 1.6 Å", "on_the_relaxed_bare_face": "each element's outermost atom lies at a depth of 0.0 Å for S and 1.6 Å for Mo", "note": "The lattice lengths are the unstrained crystal's, and the bare levels the strained film's.", "hse06_gap_eV": 1.45, "r2scan_rvv10_gap_without_spin_orbit_coupling_eV": 1.01, "spin_orbit_coupling_included": true, "bare_ionisation_energy_eV": 5.67, "bare_electron_affinity_eV": 4.23}, "fit": "12 cells of MoS₂(0001) on 1 of SrN₂O₆(111), with [1-100] along [10-1], in 102.3 Å² and 324 atoms; the film is strained by −1.2% and −1.2% in the plane and +1.2% along its normal", "values": {"valence_offset_eV": 4.2, "conduction_offset_eV": -0.13, "work_of_separation_J_per_m2": 0.2, "shortest_distance_across_A": 3.08, "interface_dipole_eV": 0.01, "alignment": "between types I and II, as the two conduction edges are nearly level"}, "standard_errors": {}, "definitions": {"valence_offset_eV": "The film's valence edge less the substrate's.", "conduction_offset_eV": "The film's conduction edge less the substrate's.", "work_of_separation_J_per_m2": "The energy to part the interface into two relaxed slabs, with the film still strained.", "shortest_distance_across_A": "The shortest distance between an atom of the substrate and one of the film.", "interface_dipole_eV": "How far joining raises the film's levels against the substrate's, from where a common vacuum level puts them."}, "search": ["the learned potential PET-MAD, with D3's dispersion, relaxed 32 placings, and has a work of separation of 0.27 J/m² for this one", "SrN₂O₆ ends, before relaxing and in one cell of its face, in O₆, N₃ at 0.6 Å, NO₆ at 1.9 Å, Sr₄NO₃ at 2.2 Å", "MoS₂ ends, before relaxing and in one cell of its face, in S, Mo at 1.6 Å"], "other_endings": [], "bonding": "shortest distance across 3.08 Å (S–O, the film's atom first); contacts within 1.17 times their covalent radii and 0.7 Å of both atoms' shortest: none", "structure": {"cell_A": [[10.867, 0.0, 0.0], [-5.433, 9.411, 0.0], [0.0, 0.0, 60.48]], "symbols": "O O O O O O N N N O O O N O O O Sr Sr Sr Sr O O O N O O O N N N O O O O O O O O O O O O N N N O O O N O O O Sr Sr Sr Sr O O O N O O O N N N O O O O O O O O O O O O N N N O O O N O O O Sr Sr Sr Sr O O O N O O O N N N O O O O O O O O O O O O N N N O O O N O O O Sr Sr Sr Sr O O O N O O O N N N O O O O O O O O O O O O N N N O O O N O O O Sr Sr Sr Sr O O O N O O O N N N O O O O O O S Mo S S Mo S S Mo S S Mo S S Mo S S Mo S S Mo S S Mo S S Mo S S Mo S S Mo S S Mo S S Mo S S Mo S S Mo S S Mo S S Mo S S Mo S S Mo S S Mo S S Mo S S Mo S S Mo S S Mo S S Mo S S Mo S S Mo S S Mo S S Mo S S Mo S S Mo S S Mo S S Mo S S Mo S S Mo S S Mo S S Mo S S Mo S S Mo S S Mo S S Mo S S Mo S S Mo S S Mo S S Mo S S Mo S S Mo S S Mo S", "substrate_atoms": 180, "positions_from_the_learned_potential_A": [[3.96, 6.55, 7.16], [3.21, 0.15, 7.15], [9.08, 2.73, 7.15], [-1.39, 7.55, 7.12], [-0.44, 4.44, 7.11], [1.8, 6.83, 7.11], [-1.68, 8.59, 7.71], [-1.19, 3.68, 7.71], [2.84, 6.57, 7.72], [-1.38, 3.85, 8.96], [2.78, 6.3, 8.96], [-1.42, 8.68, 8.96], [10.86, 0.0, 8.95], [-4.43, 8.67, 8.97], [0.13, 1.24, 8.94], [4.28, 8.91, 8.96], [0.0, 6.27, 9.03], [5.36, 6.28, 9.29], [2.75, 1.5, 9.28], [8.18, 1.63, 9.29], [4.31, 3.71, 8.91], [5.48, 1.89, 8.93], [6.48, 3.81, 8.95], [5.42, 3.14, 8.92], [1.39, 8.74, 9.49], [-2.85, 6.25, 9.49], [1.44, 3.83, 9.49], [1.74, 4.09, 10.67], [1.01, 8.87, 10.67], [-2.76, 5.86, 10.67], [1.28, 5.1, 11.23], [0.36, 7.96, 11.23], [-1.65, 5.76, 11.22], [7.06, 5.58, 11.31], [2.52, 3.33, 11.3], [6.73, 0.51, 11.3], [3.8, 0.62, 11.54], [8.44, 2.99, 11.54], [4.06, 5.81, 11.54], [9.59, 1.15, 11.57], [5.08, 7.73, 11.57], [1.64, 0.55, 11.56], [9.18, 2.18, 12.14], [4.39, 6.86, 12.14], [2.73, 0.37, 12.14], [4.02, 7.03, 13.32], [-2.67, 9.38, 13.32], [-1.35, 2.41, 13.32], [5.43, 3.14, 13.52], [6.5, 2.47, 13.52], [5.48, 4.4, 13.52], [4.32, 2.55, 13.52], [-0.0, 0.0, 13.66], [5.43, 0.0, 13.66], [-2.72, 4.71, 13.66], [2.72, 4.71, 13.66], [-1.07, 6.95, 13.81], [-0.05, 5.02, 13.81], [1.11, 6.86, 13.81], [0.0, 6.27, 13.81], [1.41, 2.38, 14.0], [8.1, 0.03, 14.0], [6.79, 7.0, 14.0], [-3.74, 7.25, 15.19], [1.03, 2.54, 15.19], [2.72, 9.03, 15.19], [-4.13, 8.31, 15.74], [0.3, 1.68, 15.74], [3.83, 8.83, 15.74], [1.65, 8.8, 15.82], [-3.02, 6.44, 15.82], [1.36, 3.58, 15.82], [-1.65, 3.75, 15.94], [3.02, 6.11, 15.94], [-1.36, 8.97, 15.94], [4.13, 4.23, 16.02], [5.13, 1.46, 16.02], [7.04, 3.72, 16.02], [3.74, 5.3, 16.57], [4.41, 0.59, 16.57], [8.15, 3.52, 16.57], [4.02, 0.76, 17.76], [8.2, 3.1, 17.76], [4.08, 5.55, 17.76], [0.0, 6.27, 17.95], [1.07, 5.6, 17.95], [0.05, 7.53, 17.95], [-1.11, 5.69, 17.95], [5.43, 3.14, 18.1], [0.0, 3.14, 18.1], [2.72, 7.84, 18.1], [-2.72, 7.84, 18.1], [9.8, 0.67, 18.25], [5.39, 8.15, 18.25], [1.11, 0.59, 18.25], [-0.0, 0.0, 18.25], [6.85, 5.51, 18.44], [2.67, 3.17, 18.44], [6.79, 0.72, 18.44], [7.12, 0.98, 19.63], [6.46, 5.68, 19.63], [2.72, 2.75, 19.63], [6.74, 2.04, 20.18], [5.73, 4.82, 20.18], [3.83, 2.56, 20.18], [1.65, 2.53, 20.26], [7.85, 0.17, 20.26], [6.8, 6.72, 20.26], [3.78, 6.88, 20.38], [-2.42, 9.25, 20.38], [-1.36, 2.69, 20.38], [-1.3, 7.37, 20.45], [-0.3, 4.6, 20.45], [1.6, 6.85, 20.45], [-1.69, 8.43, 21.01], [-1.03, 3.73, 21.01], [2.72, 6.66, 21.01], [-1.41, 3.9, 22.19], [2.76, 6.24, 22.19], [-1.35, 8.69, 22.19], [-0.0, 0.0, 22.39], [-4.37, 8.74, 22.39], [0.05, 1.26, 22.39], [4.32, 8.82, 22.39], [0.0, 6.27, 22.54], [5.43, 6.27, 22.54], [2.72, 1.57, 22.54], [8.15, 1.57, 22.54], [4.37, 3.81, 22.68], [5.39, 1.88, 22.68], [6.55, 3.72, 22.68], [5.43, 3.14, 22.68], [1.41, 8.65, 22.88], [-2.76, 6.31, 22.88], [1.35, 3.86, 22.88], [1.69, 4.08, 24.05], [1.07, 8.83, 24.06], [-2.74, 5.92, 24.06], [1.26, 5.1, 24.66], [0.4, 7.95, 24.66], [-1.64, 5.78, 24.66], [7.06, 5.65, 24.66], [2.45, 3.29, 24.65], [6.82, 0.47, 24.65], [3.86, 0.72, 24.93], [8.34, 2.97, 24.92], [4.14, 5.75, 24.92], [9.63, 1.23, 24.94], [5.03, 7.72, 24.95], [1.71, 0.49, 24.94], [9.14, 2.22, 25.53], [4.41, 6.81, 25.53], [2.81, 0.42, 25.53], [4.06, 6.95, 26.72], [2.86, 0.04, 26.72], [-1.41, 2.47, 26.72], [5.45, 3.15, 27.4], [6.58, 2.61, 27.41], [5.35, 4.39, 27.38], [4.42, 2.44, 27.39], [0.03, 0.02, 27.0], [0.1, 9.41, 26.91], [-2.73, 4.78, 26.9], [2.69, 4.66, 26.88], [-0.98, 7.04, 27.46], [-0.14, 5.04, 27.45], [1.17, 6.77, 27.45], [0.02, 6.28, 27.46], [1.4, 2.45, 27.14], [2.65, 9.4, 27.14], [-3.99, 7.01, 27.13], [-3.97, 7.03, 28.4], [1.39, 2.46, 28.4], [2.67, 9.38, 28.4], [-4.48, 7.98, 29.0], [0.83, 1.54, 29.0], [3.75, 9.37, 28.99], [1.58, 9.39, 29.02], [-3.44, 6.08, 29.01], [1.95, 3.4, 29.01], [3.67, 0.02, 53.37], [2.76, 1.59, 51.8], [3.67, 0.02, 50.24], [2.76, 1.59, 47.19], [3.67, 0.02, 45.62], [2.76, 1.59, 44.05], [3.67, 0.02, 40.91], [2.76, 1.59, 39.35], [3.67, 0.02, 37.78], [2.76, 1.59, 34.73], [3.66, 0.02, 33.17], [2.76, 1.58, 31.6], [0.95, 4.73, 53.37], [0.05, 6.3, 51.8], [0.95, 4.73, 50.24], [0.05, 6.3, 47.19], [0.95, 4.73, 45.62], [0.05, 6.3, 44.05], [0.95, 4.73, 40.91], [0.05, 6.3, 39.35], [0.95, 4.73, 37.78], [0.04, 6.3, 34.73], [0.95, 4.72, 33.16], [0.04, 6.29, 31.59], [-1.76, 6.3, 53.37], [-2.67, 7.86, 51.8], [-1.76, 6.3, 50.24], [-2.67, 7.87, 47.19], [-1.76, 6.3, 45.62], [-2.67, 7.86, 44.05], [-1.76, 6.3, 40.91], [-2.67, 7.87, 39.35], [-1.76, 6.3, 37.78], [-2.67, 7.86, 34.73], [-1.77, 6.29, 33.16], [-2.67, 7.87, 31.6], [-4.48, 7.87, 53.37], [0.05, 0.02, 51.8], [-4.48, 7.87, 50.24], [0.05, 0.02, 47.19], [-4.48, 7.87, 45.62], [0.05, 0.02, 44.05], [-4.48, 7.87, 40.91], [0.05, 0.02, 39.35], [-4.48, 7.87, 37.78], [0.04, 0.02, 34.74], [-4.48, 7.86, 33.17], [0.04, 0.02, 31.61], [0.95, 1.59, 53.37], [0.05, 3.16, 51.8], [0.95, 1.59, 50.24], [0.05, 3.16, 47.19], [0.95, 1.59, 45.62], [0.05, 3.16, 44.05], [0.95, 1.59, 40.91], [0.05, 3.16, 39.35], [0.95, 1.59, 37.78], [0.04, 3.16, 34.73], [0.95, 1.59, 33.17], [0.04, 3.16, 31.6], [-1.76, 3.16, 53.37], [-2.67, 4.73, 51.8], [-1.76, 3.16, 50.24], [-2.67, 4.73, 47.19], [-1.76, 3.16, 45.62], [-2.67, 4.73, 44.05], [-1.76, 3.16, 40.91], [-2.67, 4.73, 39.35], [-1.76, 3.16, 37.78], [-2.67, 4.73, 34.73], [-1.77, 3.15, 33.17], [-2.67, 4.71, 31.6], [6.39, 4.73, 53.37], [5.48, 6.3, 51.8], [6.39, 4.73, 50.24], [5.48, 6.3, 47.19], [6.39, 4.73, 45.62], [5.48, 6.3, 44.05], [6.39, 4.73, 40.91], [5.48, 6.3, 39.35], [6.39, 4.73, 37.78], [5.48, 6.29, 34.73], [6.38, 4.73, 33.16], [5.47, 6.3, 31.6], [9.1, 0.02, 53.37], [8.2, 1.59, 51.8], [9.1, 0.02, 50.24], [8.2, 1.59, 47.19], [9.1, 0.02, 45.62], [8.2, 1.59, 44.05], [9.1, 0.02, 40.91], [8.2, 1.59, 39.35], [9.1, 0.02, 37.78], [8.19, 1.59, 34.73], [9.1, 0.02, 33.17], [8.2, 1.59, 31.6], [6.39, 1.59, 53.37], [5.48, 3.16, 51.8], [6.39, 1.59, 50.24], [5.48, 3.16, 47.19], [6.39, 1.59, 45.62], [5.48, 3.16, 44.05], [6.39, 1.59, 40.91], [5.48, 3.16, 39.35], [6.39, 1.59, 37.78], [5.47, 3.16, 34.72], [6.38, 1.59, 33.16], [5.48, 3.16, 31.59], [3.67, 3.16, 53.37], [2.76, 4.73, 51.8], [3.67, 3.16, 50.24], [2.76, 4.73, 47.19], [3.67, 3.16, 45.62], [2.76, 4.73, 44.05], [3.67, 3.16, 40.91], [2.76, 4.73, 39.35], [3.67, 3.16, 37.78], [2.76, 4.72, 34.73], [3.66, 3.16, 33.16], [2.77, 4.74, 31.6], [3.67, 6.3, 53.37], [2.76, 7.86, 51.8], [3.67, 6.3, 50.24], [2.76, 7.87, 47.19], [3.67, 6.3, 45.62], [2.76, 7.86, 44.05], [3.67, 6.3, 40.91], [2.76, 7.87, 39.35], [3.67, 6.3, 37.78], [2.76, 7.86, 34.73], [3.67, 6.3, 33.17], [2.77, 7.86, 31.6], [0.95, 7.87, 53.37], [5.48, 0.02, 51.8], [0.95, 7.87, 50.24], [5.48, 0.02, 47.19], [0.95, 7.87, 45.62], [5.48, 0.02, 44.05], [0.95, 7.87, 40.91], [5.48, 0.02, 39.35], [0.95, 7.87, 37.78], [5.48, 0.02, 34.73], [0.95, 7.86, 33.16], [5.46, 0.02, 31.6]], "relaxed_positions_A": [[3.96, 6.55, 7.16], [3.21, 0.15, 7.15], [9.08, 2.73, 7.15], [-1.39, 7.55, 7.12], [-0.44, 4.44, 7.11], [1.8, 6.83, 7.11], [-1.68, 8.59, 7.71], [-1.19, 3.68, 7.71], [2.84, 6.57, 7.72], [-1.38, 3.85, 8.96], [2.78, 6.3, 8.96], [-1.42, 8.68, 8.96], [10.86, 0.0, 8.95], [-4.43, 8.67, 8.97], [0.13, 1.24, 8.94], [4.28, 8.91, 8.96], [0.0, 6.27, 9.03], [5.36, 6.28, 9.29], [2.75, 1.5, 9.28], [8.18, 1.63, 9.29], [4.31, 3.71, 8.91], [5.48, 1.89, 8.93], [6.48, 3.81, 8.95], [5.42, 3.14, 8.92], [1.39, 8.74, 9.49], [-2.85, 6.25, 9.49], [1.44, 3.83, 9.49], [1.74, 4.09, 10.67], [1.01, 8.87, 10.67], [-2.76, 5.86, 10.67], [1.28, 5.1, 11.23], [0.36, 7.96, 11.23], [-1.65, 5.76, 11.22], [7.06, 5.58, 11.31], [2.52, 3.33, 11.3], [6.73, 0.51, 11.3], [3.8, 0.62, 11.54], [8.44, 2.99, 11.54], [4.06, 5.81, 11.54], [9.59, 1.15, 11.57], [5.08, 7.73, 11.57], [1.64, 0.55, 11.56], [9.18, 2.18, 12.14], [4.39, 6.86, 12.14], [2.73, 0.37, 12.14], [4.02, 7.03, 13.32], [-2.67, 9.38, 13.32], [-1.35, 2.41, 13.32], [5.43, 3.14, 13.52], [6.5, 2.47, 13.52], [5.48, 4.4, 13.52], [4.32, 2.55, 13.52], [0.0, 0.0, 13.66], [5.43, 0.0, 13.66], [-2.72, 4.71, 13.66], [2.72, 4.71, 13.66], [-1.07, 6.95, 13.81], [-0.05, 5.02, 13.81], [1.11, 6.86, 13.81], [0.0, 6.27, 13.81], [1.41, 2.38, 14.0], [8.1, 0.03, 14.0], [6.79, 7.0, 14.0], [-3.74, 7.25, 15.19], [1.03, 2.54, 15.19], [2.72, 9.03, 15.19], [-4.13, 8.31, 15.74], [0.3, 1.68, 15.74], [3.83, 8.83, 15.74], [1.65, 8.8, 15.82], [-3.02, 6.44, 15.82], [1.36, 3.58, 15.82], [-1.65, 3.75, 15.94], [3.02, 6.11, 15.94], [-1.36, 8.97, 15.94], [4.13, 4.23, 16.02], [5.13, 1.46, 16.02], [7.04, 3.72, 16.02], [3.74, 5.3, 16.57], [4.41, 0.59, 16.57], [8.15, 3.52, 16.57], [4.02, 0.76, 17.76], [8.2, 3.1, 17.76], [4.08, 5.55, 17.76], [0.0, 6.27, 17.95], [1.07, 5.6, 17.95], [0.05, 7.53, 17.95], [-1.11, 5.69, 17.95], [5.43, 3.14, 18.1], [0.0, 3.14, 18.1], [2.72, 7.84, 18.1], [-2.72, 7.84, 18.1], [9.8, 0.67, 18.25], [5.39, 8.15, 18.25], [1.11, 0.59, 18.25], [0.0, 0.0, 18.25], [6.85, 5.51, 18.44], [2.67, 3.17, 18.44], [6.79, 0.72, 18.44], [7.12, 0.98, 19.63], [6.46, 5.68, 19.63], [2.72, 2.75, 19.63], [6.74, 2.04, 20.18], [5.73, 4.82, 20.18], [3.83, 2.56, 20.18], [1.65, 2.53, 20.26], [7.85, 0.17, 20.26], [6.8, 6.72, 20.26], [3.78, 6.88, 20.38], [-2.42, 9.25, 20.38], [-1.36, 2.69, 20.38], [-1.3, 7.37, 20.45], [-0.3, 4.6, 20.45], [1.6, 6.85, 20.45], [-1.69, 8.43, 21.01], [-1.03, 3.73, 21.01], [2.72, 6.66, 21.01], [-1.41, 3.9, 22.19], [2.76, 6.24, 22.19], [-1.35, 8.69, 22.19], [0.0, 0.0, 22.39], [-4.37, 8.74, 22.39], [0.05, 1.26, 22.39], [4.32, 8.82, 22.39], [0.0, 6.27, 22.54], [5.43, 6.27, 22.54], [2.72, 1.57, 22.54], [8.15, 1.57, 22.54], [4.37, 3.81, 22.68], [5.39, 1.88, 22.68], [6.55, 3.72, 22.68], [5.43, 3.14, 22.68], [1.41, 8.65, 22.88], [-2.76, 6.31, 22.88], [1.35, 3.86, 22.88], [1.7, 4.1, 24.05], [1.03, 8.84, 24.05], [-2.73, 5.89, 24.05], [1.3, 5.14, 24.63], [0.34, 7.96, 24.64], [-1.62, 5.73, 24.63], [7.07, 5.62, 24.65], [2.47, 3.31, 24.65], [6.77, 0.48, 24.65], [3.85, 0.72, 24.88], [8.33, 2.96, 24.88], [4.15, 5.74, 24.88], [9.59, 1.19, 24.89], [5.06, 7.7, 24.89], [1.69, 0.52, 24.89], [9.13, 2.19, 25.48], [4.43, 6.8, 25.49], [2.78, 0.43, 25.48], [4.07, 6.96, 26.68], [2.83, 0.04, 26.67], [-1.42, 2.43, 26.67], [5.44, 3.14, 27.26], [6.55, 2.56, 27.26], [5.41, 4.39, 27.25], [4.38, 2.48, 27.25], [0.02, 0.01, 26.98], [0.07, 9.4, 26.92], [-2.72, 4.76, 26.91], [2.69, 4.67, 26.91], [-1.02, 6.98, 27.33], [-0.08, 5.02, 27.33], [1.14, 6.82, 27.33], [0.01, 6.27, 27.34], [1.4, 2.44, 27.08], [2.65, 9.38, 27.08], [-3.99, 7.01, 27.07], [-3.99, 7.02, 28.35], [1.39, 2.43, 28.36], [2.66, 9.38, 28.35], [-4.51, 7.97, 28.95], [0.84, 1.5, 28.95], [3.75, 9.37, 28.95], [1.57, 9.39, 28.97], [-3.46, 6.07, 28.96], [1.95, 3.37, 28.96], [3.66, 0.01, 53.46], [2.75, 1.58, 51.9], [3.66, 0.01, 50.33], [2.76, 1.58, 47.28], [3.66, 0.02, 45.71], [2.76, 1.58, 44.15], [3.66, 0.01, 41.0], [2.76, 1.58, 39.44], [3.66, 0.02, 37.87], [2.74, 1.59, 34.76], [3.65, 0.01, 33.2], [2.75, 1.57, 31.62], [0.94, 4.72, 53.46], [0.04, 6.29, 51.9], [0.94, 4.72, 50.33], [0.04, 6.29, 47.28], [0.94, 4.72, 45.71], [0.04, 6.29, 44.15], [0.95, 4.72, 41.0], [0.04, 6.29, 39.44], [0.95, 4.72, 37.87], [0.03, 6.29, 34.75], [0.94, 4.72, 33.18], [0.03, 6.29, 31.61], [-1.77, 6.29, 53.46], [-2.68, 7.86, 51.9], [-1.77, 6.29, 50.33], [-2.68, 7.86, 47.28], [-1.77, 6.29, 45.71], [-2.68, 7.86, 44.15], [-1.77, 6.29, 41.0], [-2.68, 7.86, 39.44], [-1.77, 6.29, 37.87], [-2.69, 7.85, 34.76], [-1.78, 6.29, 33.18], [-2.68, 7.86, 31.62], [-4.49, 7.86, 53.46], [0.04, 0.01, 51.9], [-4.49, 7.86, 50.33], [0.04, 0.02, 47.28], [-4.49, 7.86, 45.71], [0.04, 0.01, 44.15], [-4.49, 7.86, 41.0], [0.04, 0.01, 39.44], [-4.49, 7.86, 37.87], [0.03, 0.01, 34.76], [-4.5, 7.86, 33.19], [0.03, 0.01, 31.63], [0.94, 1.58, 53.46], [0.04, 3.15, 51.9], [0.94, 1.58, 50.33], [0.04, 3.15, 47.28], [0.94, 1.58, 45.71], [0.04, 3.15, 44.15], [0.95, 1.58, 41.0], [0.04, 3.15, 39.44], [0.95, 1.58, 37.87], [0.04, 3.15, 34.76], [0.94, 1.58, 33.19], [0.02, 3.15, 31.62], [-1.77, 3.15, 53.46], [-2.68, 4.72, 51.9], [-1.77, 3.15, 50.33], [-2.68, 4.72, 47.28], [-1.77, 3.15, 45.71], [-2.68, 4.72, 44.15], [-1.77, 3.15, 41.0], [-2.68, 4.72, 39.44], [-1.77, 3.15, 37.87], [-2.69, 4.72, 34.75], [-1.78, 3.15, 33.2], [-2.68, 4.71, 31.62], [6.38, 4.72, 53.46], [5.47, 6.29, 51.9], [6.38, 4.72, 50.33], [5.47, 6.29, 47.28], [6.38, 4.72, 45.71], [5.47, 6.29, 44.15], [6.38, 4.72, 41.0], [5.47, 6.29, 39.44], [6.38, 4.72, 37.87], [5.47, 6.29, 34.76], [6.37, 4.72, 33.18], [5.46, 6.29, 31.62], [9.09, 0.01, 53.46], [8.19, 1.58, 51.9], [9.09, 0.01, 50.33], [8.19, 1.58, 47.28], [9.09, 0.02, 45.71], [8.19, 1.58, 44.15], [9.1, 0.01, 41.0], [8.19, 1.58, 39.44], [9.1, 0.02, 37.87], [8.18, 1.58, 34.76], [9.09, 0.01, 33.19], [8.19, 1.59, 31.62], [6.38, 1.58, 53.46], [5.47, 3.15, 51.9], [6.38, 1.58, 50.33], [5.47, 3.15, 47.28], [6.38, 1.58, 45.71], [5.47, 3.15, 44.15], [6.38, 1.58, 41.0], [5.47, 3.15, 39.44], [6.38, 1.58, 37.87], [5.46, 3.15, 34.75], [6.37, 1.58, 33.18], [5.46, 3.15, 31.61], [3.66, 3.15, 53.46], [2.75, 4.72, 51.9], [3.66, 3.15, 50.33], [2.76, 4.72, 47.28], [3.66, 3.15, 45.71], [2.76, 4.72, 44.15], [3.66, 3.15, 41.0], [2.76, 4.72, 39.44], [3.66, 3.15, 37.87], [2.75, 4.72, 34.75], [3.65, 3.15, 33.18], [2.75, 4.73, 31.62], [3.66, 6.29, 53.46], [2.75, 7.86, 51.9], [3.66, 6.29, 50.33], [2.76, 7.86, 47.28], [3.66, 6.29, 45.71], [2.76, 7.86, 44.15], [3.66, 6.29, 41.0], [2.76, 7.86, 39.44], [3.66, 6.29, 37.87], [2.74, 7.86, 34.76], [3.65, 6.29, 33.2], [2.75, 7.85, 31.62], [0.94, 7.86, 53.46], [5.47, 0.01, 51.9], [0.94, 7.86, 50.33], [5.47, 0.02, 47.28], [0.94, 7.86, 45.71], [5.47, 0.01, 44.15], [0.95, 7.86, 41.0], [5.47, 0.01, 39.44], [0.95, 7.86, 37.87], [5.47, 0.01, 34.76], [0.94, 7.86, 33.18], [5.45, 0.01, 31.63]], "largest_force_eV_per_A": 0.243}, "run_times": ["structure search with the learned potential PET-MAD and D3 (324 atoms): 1,680 s on 16 vCPUs (AMD EPYC).", "r²SCAN+rVV10 potentials and edges of a bulk crystal in our DFT code, 2 runs (6 to 36 atoms): 5 to 6 s each on 16 vCPUs (AMD EPYC, Intel Xeon).", "HSE06 band edges of a bulk crystal in our DFT code (36 atoms): 16 s on 60 vCPUs (AMD EPYC).", "HSE06 band edges of a bulk crystal in our DFT code (6 atoms): 6 s on 16 vCPUs (AMD EPYC).", "r²SCAN+rVV10 relaxation of a slab in our DFT code, 3 runs (144 to 324 atoms): 54 to 2,033 s each on 16 vCPUs (AMD EPYC, Intel Xeon).", "r²SCAN+rVV10 single point of a slab in our DFT code, 3 runs (144 to 324 atoms): 82 to 395 s each on 16 vCPUs (AMD EPYC, Intel Xeon)."]}